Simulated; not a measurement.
{"series": "The midpoint of the slip by 1/6[1 1 -2] on (1 1 1) in fcc Cu(1−x)Ni(x)", "what_changes": "the composition", "about": "These values are gathered from the members' own records, and the series may have further members that aren't given here. A pair of members is compared in the methods that have both. The methods disagree on it if two put it in opposite orders, each by more than any stated margin, and it's otherwise too close to tell if one is within that margin. Signs are counted likewise. A percentage is null where the mean size is within the margin. Agreement between methods doesn't show that they're right.", "quantities": [{"quantity": "the fault's energy, in mJ/m²", "methods_and_checks": ["r²SCAN relaxed a member in the DFT code, with plane waves and PAW, and any other functional is a single point on that structure, scaled to its own volume but for HSE06 and TASK. The energy of slip hasn't been checked against measurements."], "members": [{"member": "x = 0", "r2SCAN": 185.0, "PBEsol": 190.0, "RPBE": 151.0}, {"member": "x = 0.083", "note": "Its 3 quasirandom cells span 0.7 mJ/m².", "r2SCAN": 202.0, "PBEsol": 206.0, "RPBE": 167.0}, {"member": "x = 0.167", "note": "Its 3 quasirandom cells span 1.5 mJ/m².", "r2SCAN": 211.0, "PBEsol": 216.0, "RPBE": 174.0}, {"member": "x = 0.25", "note": "Its 3 quasirandom cells span 2.7 mJ/m². For 15 of the structures r²SCAN's search found a state with moments on most atoms of an element, of up to 0.3 μB, and up to 0.1 meV an atom lower. The host isn't a magnet, so that was taken as the functional's error, and the state without spin is given. Other structures kept more local moments, so their energies may be too low against these. r²SCAN gave atoms moments of up to 0.23 μB, though the host isn't a magnet. It tends to overstate metals' magnetism.", "r2SCAN": 221.0, "PBEsol": 226.0, "RPBE": 184.0}], "agreement": {"margin": 3.0, "all methods": {"on_each_member's_sign": {"agree": 4, "disagree": 0}, "on_each_pair's_order": {"agree": 6, "disagree": 0}}, "PBEsol against r2SCAN": {"on_each_member's_sign": {"agree": 4, "disagree": 0}, "on_each_pair's_order": {"agree": 6, "disagree": 0}, "mean_difference": 4.75, "mean_absolute_difference_as_percent_of_the_mean_size": 2.3, "mean_absolute_difference_in_changes_between_members_as_percent_of_their_mean_size": 2.6}, "RPBE against r2SCAN": {"on_each_member's_sign": {"agree": 4, "disagree": 0}, "on_each_pair's_order": {"agree": 6, "disagree": 0}, "mean_difference": -35.8, "mean_absolute_difference_as_percent_of_the_mean_size": 17.5, "mean_absolute_difference_in_changes_between_members_as_percent_of_their_mean_size": 9.4}}}]}